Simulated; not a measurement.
{"series": "On amorphous SiO₂ with 1.4 free OH per nm², MF₄ hands one F to one Si atom, while the rest of it bonds to an O atom", "what_changes": "the central atom M", "about": "These values are gathered from the members' own records, and the series may have further members that aren't given here. A pair of members is compared in the methods that have both. The methods disagree on it if two put it in opposite orders, each by more than any stated margin, and it's otherwise too close to tell if one is within that margin. Signs are counted likewise. A percentage is null where the mean size is within the margin. Agreement between methods doesn't show that they're right.", "quantities": [{"quantity": "the barrier from the lowest earlier minimum on the surface to the saddle, in eV", "methods_and_checks": [{"for": ["C", "Ge", "S", "Ti"], "about": "A model of a step in thermal atomic layer etching. Materials and reagents are varied systematically, so this pair needn't be a known or workable etch. A star marks what is bound to the surface. Each gas is the one written molecule, though some would condense or form dimers, as those of Al and Ga do strongly. Plane-wave PAW DFT on slabs in the DFT code, with no zero-point terms. A learned potential proposed the structures, r²SCAN+rVV10 converged them, and any other method is a single point on those. This sort of step hasn't been checked against measurements on surfaces. RPBE has no dispersion term, so can put a state that dispersion binds, as it does a large adsorbed molecule, far too high. The methods' agreement is therefore also counted without it. A search with twice the effort and another seed led DFT to a highest saddle or a product over 0.1 eV lower in 8 of 28 repeated cases (by up to 1.19 eV), and to another sort of outcome in 3. On bare oxides alone, it found a lower one in 4 of 7. Products in which the halogen has also taken the site of one of the surface's O weren't sought, so the series leave out the few that turned up. "}, {"for": ["Si"], "about": "A model of a step in thermal atomic layer etching. Materials and reagents are varied systematically, so this pair needn't be a known or workable etch. A star marks what is bound to the surface. Each gas is the one written molecule, though some would condense or form dimers, as those of Al and Ga do strongly. Plane-wave PAW DFT on slabs in the DFT code, with no zero-point terms. A learned potential proposed the structures, r²SCAN+rVV10 converged them, and any other method is a single point on those. This sort of step hasn't been checked against measurements on surfaces. RPBE has no dispersion term, so can put a state that dispersion binds, as it does a large adsorbed molecule, far too high. The methods' agreement is therefore also counted without it. A value “on a cluster” is a hybrid's on the slab, corrected to the named method on a cluster that is cut from it, and so isn't independent of that hybrid's. A search with twice the effort and another seed led DFT to a highest saddle or a product over 0.1 eV lower in 8 of 28 repeated cases (by up to 1.19 eV), and to another sort of outcome in 3. On bare oxides alone, it found a lower one in 4 of 7. Products in which the halogen has also taken the site of one of the surface's O weren't sought, so the series leave out the few that turned up. "}], "members": [{"member": "C", "note": "O* + CF₄ → O–CF₃* + F*. C goes to a terminal O of the same Si atom. DFT also followed a path whose top lies 0.73 eV lower. The reacting Si is in a strained three-membered ring, so it's probably more reactive than most of a silica surface. It's on the prepared surface, which can rebuild to a lower form. Its own record lists a doubt.", "r²SCAN+rVV10": 3.1, "HSE06-D3(BJ)": 3.39, "rev-vdW-DF2": 2.93, "RPBE": 3.02, "ωB97M-V": 3.37}, {"member": "Ge", "note": "No reliable value was found."}, {"member": "S", "note": "O* + SF₄ → O–SF₃* + F*. S goes to a bridging O of the same Si atom. The reacting Si is in a strained three-membered ring, so it's probably more reactive than most of a silica surface. It's on the prepared surface, which can rebuild to a lower form. Its own record lists a doubt.", "r²SCAN+rVV10": 0.52, "HSE06-D3(BJ)": 0.69, "rev-vdW-DF2": 0.61, "RPBE": 1.18, "ωB97M-V": 0.56}, {"member": "Si", "note": "O* + SiF₄ → O–SiF₃* + F*. Si goes to a bridging O of the same Si atom. The reacting Si is in a strained three-membered ring, so it's probably more reactive than most of a silica surface. It's on the prepared surface, which can rebuild to a lower form. Its own record lists a doubt.", "r²SCAN+rVV10": 0.94, "CCSD(T) on a cluster": 1.16, "HSE06-D3(BJ)": 0.98, "rev-vdW-DF2": 0.95, "RPBE": 1.07, "ωB97M-V": 0.98}, {"member": "Ti", "note": "O* + TiF₄ → O–TiF₃* + F*. Ti goes to a bridging O of the same Si atom. The Ti–O bond is already made at the path's start, and its forming may have a barrier. No path was converged up to one of its minima, so a higher saddle may lie there. The reacting Si is in a strained three-membered ring, so it's probably more reactive than most of a silica surface. It's on the prepared surface, which can rebuild to a lower form. Its own record lists a doubt. It counts from the gas bound at another site.", "r²SCAN+rVV10": 0.64, "HSE06-D3(BJ)": 0.74, "rev-vdW-DF2": 0.72, "RPBE": 0.73, "ωB97M-V": 0.69}], "agreement": {"margin": 0.03, "all methods but RPBE and CCSD(T) on a cluster": {"on_each_member's_sign": {"agree": 4, "disagree": 0}, "on_each_pair's_order": {"agree": 6, "disagree": 0}}, "all methods": {"on_each_member's_sign": {"agree": 4, "disagree": 0}, "on_each_pair's_order": {"agree": 4, "disagree": 2}}, "HSE06-D3(BJ) against r²SCAN+rVV10": {"on_each_member's_sign": {"agree": 4, "disagree": 0}, "on_each_pair's_order": {"agree": 6, "disagree": 0}, "mean_difference": 0.15, "mean_absolute_difference_as_percent_of_the_mean_size": 11.5, "mean_absolute_difference_in_changes_between_members_as_percent_of_their_mean_size": 10.2}, "rev-vdW-DF2 against r²SCAN+rVV10": {"on_each_member's_sign": {"agree": 4, "disagree": 0}, "on_each_pair's_order": {"agree": 6, "disagree": 0}, "mean_difference": 0.0025, "mean_absolute_difference_as_percent_of_the_mean_size": 6.7, "mean_absolute_difference_in_changes_between_members_as_percent_of_their_mean_size": 10.6}, "ωB97M-V against r²SCAN+rVV10": {"on_each_member's_sign": {"agree": 4, "disagree": 0}, "on_each_pair's_order": {"agree": 6, "disagree": 0}, "mean_difference": 0.1, "mean_absolute_difference_as_percent_of_the_mean_size": 7.7, "mean_absolute_difference_in_changes_between_members_as_percent_of_their_mean_size": 8.7}, "RPBE against r²SCAN+rVV10": {"on_each_member's_sign": {"agree": 4, "disagree": 0}, "on_each_pair's_order": {"agree": 4, "disagree": 2}, "mean_difference": 0.2, "mean_absolute_difference_as_percent_of_the_mean_size": 18.5, "mean_absolute_difference_in_changes_between_members_as_percent_of_their_mean_size": 28.1}}}, {"quantity": "the largest rise on the whole way from the reactants to the products, any desorption included, in eV", "methods_and_checks": [{"for": ["C", "Ge", "S", "Ti"], "about": "A model of a step in thermal atomic layer etching. Materials and reagents are varied systematically, so this pair needn't be a known or workable etch. A star marks what is bound to the surface. Each gas is the one written molecule, though some would condense or form dimers, as those of Al and Ga do strongly. Plane-wave PAW DFT on slabs in the DFT code, with no zero-point terms. A learned potential proposed the structures, r²SCAN+rVV10 converged them, and any other method is a single point on those. This sort of step hasn't been checked against measurements on surfaces. RPBE has no dispersion term, so can put a state that dispersion binds, as it does a large adsorbed molecule, far too high. The methods' agreement is therefore also counted without it. A search with twice the effort and another seed led DFT to a highest saddle or a product over 0.1 eV lower in 8 of 28 repeated cases (by up to 1.19 eV), and to another sort of outcome in 3. On bare oxides alone, it found a lower one in 4 of 7. Products in which the halogen has also taken the site of one of the surface's O weren't sought, so the series leave out the few that turned up. "}, {"for": ["Si"], "about": "A model of a step in thermal atomic layer etching. Materials and reagents are varied systematically, so this pair needn't be a known or workable etch. A star marks what is bound to the surface. Each gas is the one written molecule, though some would condense or form dimers, as those of Al and Ga do strongly. Plane-wave PAW DFT on slabs in the DFT code, with no zero-point terms. A learned potential proposed the structures, r²SCAN+rVV10 converged them, and any other method is a single point on those. This sort of step hasn't been checked against measurements on surfaces. RPBE has no dispersion term, so can put a state that dispersion binds, as it does a large adsorbed molecule, far too high. The methods' agreement is therefore also counted without it. A value “on a cluster” is a hybrid's on the slab, corrected to the named method on a cluster that is cut from it, and so isn't independent of that hybrid's. A search with twice the effort and another seed led DFT to a highest saddle or a product over 0.1 eV lower in 8 of 28 repeated cases (by up to 1.19 eV), and to another sort of outcome in 3. On bare oxides alone, it found a lower one in 4 of 7. Products in which the halogen has also taken the site of one of the surface's O weren't sought, so the series leave out the few that turned up. "}], "members": [{"member": "C", "note": "O* + CF₄ → O–CF₃* + F*. C goes to a terminal O of the same Si atom. DFT also followed a path whose top lies 0.73 eV lower. The reacting Si is in a strained three-membered ring, so it's probably more reactive than most of a silica surface. It's on the prepared surface, which can rebuild to a lower form. Its own record lists a doubt.", "r²SCAN+rVV10": 3.1, "HSE06-D3(BJ)": 3.39, "rev-vdW-DF2": 2.93, "RPBE": 3.3, "ωB97M-V": 3.37}, {"member": "Ge", "note": "No reliable value was found."}, {"member": "S", "note": "O* + SF₄ → O–SF₃* + F*. S goes to a bridging O of the same Si atom. The reacting Si is in a strained three-membered ring, so it's probably more reactive than most of a silica surface. It's on the prepared surface, which can rebuild to a lower form. Its own record lists a doubt.", "r²SCAN+rVV10": 0.52, "HSE06-D3(BJ)": 0.69, "rev-vdW-DF2": 0.61, "RPBE": 1.35, "ωB97M-V": 0.56}, {"member": "Si", "note": "O* + SiF₄ → O–SiF₃* + F*. Si goes to a bridging O of the same Si atom. The reacting Si is in a strained three-membered ring, so it's probably more reactive than most of a silica surface. It's on the prepared surface, which can rebuild to a lower form. Its own record lists a doubt.", "r²SCAN+rVV10": 0.94, "CCSD(T) on a cluster": 1.16, "HSE06-D3(BJ)": 0.98, "rev-vdW-DF2": 0.95, "RPBE": 1.45, "ωB97M-V": 0.98}, {"member": "Ti", "note": "O* + TiF₄ → O–TiF₃* + F*. Ti goes to a bridging O of the same Si atom. The Ti–O bond is already made at the path's start, and its forming may have a barrier. No path was converged up to one of its minima, so a higher saddle may lie there. The reacting Si is in a strained three-membered ring, so it's probably more reactive than most of a silica surface. It's on the prepared surface, which can rebuild to a lower form. Its own record lists a doubt. It counts from the gas bound at another site.", "r²SCAN+rVV10": 0.64, "HSE06-D3(BJ)": 0.74, "rev-vdW-DF2": 0.72, "RPBE": 0.73, "ωB97M-V": 0.69}], "agreement": {"margin": 0.03, "all methods but RPBE and CCSD(T) on a cluster": {"on_each_member's_sign": {"agree": 4, "disagree": 0}, "on_each_pair's_order": {"agree": 6, "disagree": 0}}, "all methods": {"on_each_member's_sign": {"agree": 4, "disagree": 0}, "on_each_pair's_order": {"agree": 5, "disagree": 1}}, "HSE06-D3(BJ) against r²SCAN+rVV10": {"on_each_member's_sign": {"agree": 4, "disagree": 0}, "on_each_pair's_order": {"agree": 6, "disagree": 0}, "mean_difference": 0.15, "mean_absolute_difference_as_percent_of_the_mean_size": 11.5, "mean_absolute_difference_in_changes_between_members_as_percent_of_their_mean_size": 10.2}, "rev-vdW-DF2 against r²SCAN+rVV10": {"on_each_member's_sign": {"agree": 4, "disagree": 0}, "on_each_pair's_order": {"agree": 6, "disagree": 0}, "mean_difference": 0.0025, "mean_absolute_difference_as_percent_of_the_mean_size": 6.7, "mean_absolute_difference_in_changes_between_members_as_percent_of_their_mean_size": 10.6}, "ωB97M-V against r²SCAN+rVV10": {"on_each_member's_sign": {"agree": 4, "disagree": 0}, "on_each_pair's_order": {"agree": 6, "disagree": 0}, "mean_difference": 0.1, "mean_absolute_difference_as_percent_of_the_mean_size": 7.7, "mean_absolute_difference_in_changes_between_members_as_percent_of_their_mean_size": 8.7}, "RPBE against r²SCAN+rVV10": {"on_each_member's_sign": {"agree": 4, "disagree": 0}, "on_each_pair's_order": {"agree": 5, "disagree": 1}, "mean_difference": 0.407, "mean_absolute_difference_as_percent_of_the_mean_size": 31.3, "mean_absolute_difference_in_changes_between_members_as_percent_of_their_mean_size": 31.5}}}, {"quantity": "the saddle's energy from the gas, in eV", "methods_and_checks": [{"for": ["C", "Ge", "S", "Ti"], "about": "A model of a step in thermal atomic layer etching. Materials and reagents are varied systematically, so this pair needn't be a known or workable etch. A star marks what is bound to the surface. Each gas is the one written molecule, though some would condense or form dimers, as those of Al and Ga do strongly. Plane-wave PAW DFT on slabs in the DFT code, with no zero-point terms. A learned potential proposed the structures, r²SCAN+rVV10 converged them, and any other method is a single point on those. This sort of step hasn't been checked against measurements on surfaces. RPBE has no dispersion term, so can put a state that dispersion binds, as it does a large adsorbed molecule, far too high. The methods' agreement is therefore also counted without it. A search with twice the effort and another seed led DFT to a highest saddle or a product over 0.1 eV lower in 8 of 28 repeated cases (by up to 1.19 eV), and to another sort of outcome in 3. On bare oxides alone, it found a lower one in 4 of 7. Products in which the halogen has also taken the site of one of the surface's O weren't sought, so the series leave out the few that turned up. "}, {"for": ["Si"], "about": "A model of a step in thermal atomic layer etching. Materials and reagents are varied systematically, so this pair needn't be a known or workable etch. A star marks what is bound to the surface. Each gas is the one written molecule, though some would condense or form dimers, as those of Al and Ga do strongly. Plane-wave PAW DFT on slabs in the DFT code, with no zero-point terms. A learned potential proposed the structures, r²SCAN+rVV10 converged them, and any other method is a single point on those. This sort of step hasn't been checked against measurements on surfaces. RPBE has no dispersion term, so can put a state that dispersion binds, as it does a large adsorbed molecule, far too high. The methods' agreement is therefore also counted without it. A value “on a cluster” is a hybrid's on the slab, corrected to the named method on a cluster that is cut from it, and so isn't independent of that hybrid's. A search with twice the effort and another seed led DFT to a highest saddle or a product over 0.1 eV lower in 8 of 28 repeated cases (by up to 1.19 eV), and to another sort of outcome in 3. On bare oxides alone, it found a lower one in 4 of 7. Products in which the halogen has also taken the site of one of the surface's O weren't sought, so the series leave out the few that turned up. "}], "members": [{"member": "C", "note": "O* + CF₄ → O–CF₃* + F*. C goes to a terminal O of the same Si atom. DFT also followed a path whose top lies 0.73 eV lower. The reacting Si is in a strained three-membered ring, so it's probably more reactive than most of a silica surface. It's on the prepared surface, which can rebuild to a lower form. Its own record lists a doubt.", "r²SCAN+rVV10": 2.77, "HSE06-D3(BJ)": 3.19, "rev-vdW-DF2": 2.72, "RPBE": 3.3, "ωB97M-V": 3.06}, {"member": "Ge", "note": "No reliable value was found."}, {"member": "S", "note": "O* + SF₄ → O–SF₃* + F*. S goes to a bridging O of the same Si atom. The reacting Si is in a strained three-membered ring, so it's probably more reactive than most of a silica surface. It's on the prepared surface, which can rebuild to a lower form. Its own record lists a doubt.", "r²SCAN+rVV10": -0.02, "HSE06-D3(BJ)": 0.24, "rev-vdW-DF2": 0.18, "RPBE": 1.35, "ωB97M-V": 0.08}, {"member": "Si", "note": "O* + SiF₄ → O–SiF₃* + F*. Si goes to a bridging O of the same Si atom. The reacting Si is in a strained three-membered ring, so it's probably more reactive than most of a silica surface. It's on the prepared surface, which can rebuild to a lower form. Its own record lists a doubt.", "r²SCAN+rVV10": 0.41, "CCSD(T) on a cluster": 0.68, "HSE06-D3(BJ)": 0.54, "rev-vdW-DF2": 0.62, "RPBE": 1.45, "ωB97M-V": 0.48}, {"member": "Ti", "note": "O* + TiF₄ → O–TiF₃* + F*. Ti goes to a bridging O of the same Si atom. The Ti–O bond is already made at the path's start, and its forming may have a barrier. No path was converged up to one of its minima, so a higher saddle may lie there. The reacting Si is in a strained three-membered ring, so it's probably more reactive than most of a silica surface. It's on the prepared surface, which can rebuild to a lower form. Its own record lists a doubt.", "r²SCAN+rVV10": -0.34, "HSE06-D3(BJ)": -0.21, "rev-vdW-DF2": -0.03, "RPBE": 0.72, "ωB97M-V": -0.25}], "agreement": {"margin": 0.03, "all methods but RPBE and CCSD(T) on a cluster": {"on_each_member's_sign": {"agree": 2, "disagree": 0, "too_close_to_tell": 2}, "on_each_pair's_order": {"agree": 6, "disagree": 0}}, "all methods": {"on_each_member's_sign": {"agree": 2, "disagree": 1, "too_close_to_tell": 1}, "on_each_pair's_order": {"agree": 6, "disagree": 0}}, "HSE06-D3(BJ) against r²SCAN+rVV10": {"on_each_member's_sign": {"agree": 3, "disagree": 0, "too_close_to_tell": 1}, "on_each_pair's_order": {"agree": 6, "disagree": 0}, "mean_difference": 0.235, "mean_absolute_difference_as_percent_of_the_mean_size": 26.6, "mean_absolute_difference_in_changes_between_members_as_percent_of_their_mean_size": 10.2}, "rev-vdW-DF2 against r²SCAN+rVV10": {"on_each_member's_sign": {"agree": 2, "disagree": 0, "too_close_to_tell": 2}, "on_each_pair's_order": {"agree": 6, "disagree": 0}, "mean_difference": 0.168, "mean_absolute_difference_as_percent_of_the_mean_size": 21.8, "mean_absolute_difference_in_changes_between_members_as_percent_of_their_mean_size": 11.2}, "ωB97M-V against r²SCAN+rVV10": {"on_each_member's_sign": {"agree": 3, "disagree": 0, "too_close_to_tell": 1}, "on_each_pair's_order": {"agree": 6, "disagree": 0}, "mean_difference": 0.138, "mean_absolute_difference_as_percent_of_the_mean_size": 15.5, "mean_absolute_difference_in_changes_between_members_as_percent_of_their_mean_size": 6.9}, "RPBE against r²SCAN+rVV10": {"on_each_member's_sign": {"agree": 2, "disagree": 1, "too_close_to_tell": 1}, "on_each_pair's_order": {"agree": 6, "disagree": 0}, "mean_difference": 1.0, "mean_absolute_difference_as_percent_of_the_mean_size": 113.0, "mean_absolute_difference_in_changes_between_members_as_percent_of_their_mean_size": 26.0}}}, {"quantity": "the adsorption energy, in eV", "methods_and_checks": [{"for": ["C", "Ge", "S", "Ti"], "about": "A model of a step in thermal atomic layer etching. Materials and reagents are varied systematically, so this pair needn't be a known or workable etch. A star marks what is bound to the surface. Each gas is the one written molecule, though some would condense or form dimers, as those of Al and Ga do strongly. Plane-wave PAW DFT on slabs in the DFT code, with no zero-point terms. A learned potential proposed the structures, r²SCAN+rVV10 converged them, and any other method is a single point on those. This sort of step hasn't been checked against measurements on surfaces. RPBE has no dispersion term, so can put a state that dispersion binds, as it does a large adsorbed molecule, far too high. The methods' agreement is therefore also counted without it. A search with twice the effort and another seed led DFT to a highest saddle or a product over 0.1 eV lower in 8 of 28 repeated cases (by up to 1.19 eV), and to another sort of outcome in 3. On bare oxides alone, it found a lower one in 4 of 7. Products in which the halogen has also taken the site of one of the surface's O weren't sought, so the series leave out the few that turned up. "}, {"for": ["Si"], "about": "A model of a step in thermal atomic layer etching. Materials and reagents are varied systematically, so this pair needn't be a known or workable etch. A star marks what is bound to the surface. Each gas is the one written molecule, though some would condense or form dimers, as those of Al and Ga do strongly. Plane-wave PAW DFT on slabs in the DFT code, with no zero-point terms. A learned potential proposed the structures, r²SCAN+rVV10 converged them, and any other method is a single point on those. This sort of step hasn't been checked against measurements on surfaces. RPBE has no dispersion term, so can put a state that dispersion binds, as it does a large adsorbed molecule, far too high. The methods' agreement is therefore also counted without it. A value “on a cluster” is a hybrid's on the slab, corrected to the named method on a cluster that is cut from it, and so isn't independent of that hybrid's. A search with twice the effort and another seed led DFT to a highest saddle or a product over 0.1 eV lower in 8 of 28 repeated cases (by up to 1.19 eV), and to another sort of outcome in 3. On bare oxides alone, it found a lower one in 4 of 7. Products in which the halogen has also taken the site of one of the surface's O weren't sought, so the series leave out the few that turned up. "}], "members": [{"member": "C", "note": "O* + CF₄ → O–CF₃* + F*. The reacting Si is in a strained three-membered ring, so it's probably more reactive than most of a silica surface. It's on the prepared surface, which can rebuild to a lower form. Its own record lists a doubt.", "r²SCAN+rVV10": -0.33, "HSE06-D3(BJ)": -0.21, "rev-vdW-DF2": -0.21, "RPBE": 0.28, "ωB97M-V": -0.31}, {"member": "Ge", "note": "O* + GeF₄ → O–GeF₃* + F*. The reacting Si is in a strained three-membered ring, so it's probably more reactive than most of a silica surface. It's on the prepared surface, which can rebuild to a lower form. Its own record lists a doubt.", "r²SCAN+rVV10": -0.77, "HSE06-D3(BJ)": -0.61, "rev-vdW-DF2": -0.51, "RPBE": 0.35, "ωB97M-V": -0.71}, {"member": "S", "note": "O* + SF₄ → O–SF₃* + F*. The reacting Si is in a strained three-membered ring, so it's probably more reactive than most of a silica surface. It's on the prepared surface, which can rebuild to a lower form. Its own record lists a doubt.", "r²SCAN+rVV10": -0.54, "HSE06-D3(BJ)": -0.45, "rev-vdW-DF2": -0.43, "RPBE": 0.18, "ωB97M-V": -0.49}, {"member": "Si", "note": "O* + SiF₄ → O–SiF₃* + F*. The reacting Si is in a strained three-membered ring, so it's probably more reactive than most of a silica surface. It's on the prepared surface, which can rebuild to a lower form. Its own record lists a doubt.", "r²SCAN+rVV10": -0.53, "CCSD(T) on a cluster": -0.48, "HSE06-D3(BJ)": -0.43, "rev-vdW-DF2": -0.33, "RPBE": 0.38, "ωB97M-V": -0.5}, {"member": "Ti", "note": "O* + TiF₄ → O–TiF₃* + F*. The gas is bound as an adduct, by its Ti to the surface's O. The reacting Si is in a strained three-membered ring, so it's probably more reactive than most of a silica surface. It's on the prepared surface, which can rebuild to a lower form. Its own record lists a doubt.", "r²SCAN+rVV10": -0.98, "HSE06-D3(BJ)": -0.95, "rev-vdW-DF2": -0.75, "RPBE": -0.02, "ωB97M-V": -0.94}], "agreement": {"margin": 0.03, "all methods but RPBE and CCSD(T) on a cluster": {"on_each_member's_sign": {"agree": 5, "disagree": 0}, "on_each_pair's_order": {"agree": 9, "disagree": 0, "too_close_to_tell": 1}}, "all methods": {"on_each_member's_sign": {"agree": 0, "disagree": 4, "too_close_to_tell": 1}, "on_each_pair's_order": {"agree": 5, "disagree": 3, "too_close_to_tell": 2}}, "HSE06-D3(BJ) against r²SCAN+rVV10": {"on_each_member's_sign": {"agree": 5, "disagree": 0}, "on_each_pair's_order": {"agree": 9, "disagree": 0, "too_close_to_tell": 1}, "mean_difference": 0.1, "mean_absolute_difference_as_percent_of_the_mean_size": 15.9, "mean_absolute_difference_in_changes_between_members_as_percent_of_their_mean_size": 18.8}, "rev-vdW-DF2 against r²SCAN+rVV10": {"on_each_member's_sign": {"agree": 5, "disagree": 0}, "on_each_pair's_order": {"agree": 9, "disagree": 0, "too_close_to_tell": 1}, "mean_difference": 0.184, "mean_absolute_difference_as_percent_of_the_mean_size": 29.2, "mean_absolute_difference_in_changes_between_members_as_percent_of_their_mean_size": 26.6}, "ωB97M-V against r²SCAN+rVV10": {"on_each_member's_sign": {"agree": 5, "disagree": 0}, "on_each_pair's_order": {"agree": 9, "disagree": 0, "too_close_to_tell": 1}, "mean_difference": 0.04, "mean_absolute_difference_as_percent_of_the_mean_size": 6.3, "mean_absolute_difference_in_changes_between_members_as_percent_of_their_mean_size": 6.5}, "RPBE against r²SCAN+rVV10": {"on_each_member's_sign": {"agree": 0, "disagree": 4, "too_close_to_tell": 1}, "on_each_pair's_order": {"agree": 5, "disagree": 3, "too_close_to_tell": 2}, "mean_difference": 0.864, "mean_absolute_difference_as_percent_of_the_mean_size": 137.1, "mean_absolute_difference_in_changes_between_members_as_percent_of_their_mean_size": 81.8}}}, {"quantity": "the reaction energy, in eV", "methods_and_checks": [{"for": ["C", "Ge", "S", "Ti"], "about": "A model of a step in thermal atomic layer etching. Materials and reagents are varied systematically, so this pair needn't be a known or workable etch. A star marks what is bound to the surface. Each gas is the one written molecule, though some would condense or form dimers, as those of Al and Ga do strongly. Plane-wave PAW DFT on slabs in the DFT code, with no zero-point terms. A learned potential proposed the structures, r²SCAN+rVV10 converged them, and any other method is a single point on those. This sort of step hasn't been checked against measurements on surfaces. RPBE has no dispersion term, so can put a state that dispersion binds, as it does a large adsorbed molecule, far too high. The methods' agreement is therefore also counted without it. A search with twice the effort and another seed led DFT to a highest saddle or a product over 0.1 eV lower in 8 of 28 repeated cases (by up to 1.19 eV), and to another sort of outcome in 3. On bare oxides alone, it found a lower one in 4 of 7. Products in which the halogen has also taken the site of one of the surface's O weren't sought, so the series leave out the few that turned up. "}, {"for": ["Si"], "about": "A model of a step in thermal atomic layer etching. Materials and reagents are varied systematically, so this pair needn't be a known or workable etch. A star marks what is bound to the surface. Each gas is the one written molecule, though some would condense or form dimers, as those of Al and Ga do strongly. Plane-wave PAW DFT on slabs in the DFT code, with no zero-point terms. A learned potential proposed the structures, r²SCAN+rVV10 converged them, and any other method is a single point on those. This sort of step hasn't been checked against measurements on surfaces. RPBE has no dispersion term, so can put a state that dispersion binds, as it does a large adsorbed molecule, far too high. The methods' agreement is therefore also counted without it. A value “on a cluster” is a hybrid's on the slab, corrected to the named method on a cluster that is cut from it, and so isn't independent of that hybrid's. A search with twice the effort and another seed led DFT to a highest saddle or a product over 0.1 eV lower in 8 of 28 repeated cases (by up to 1.19 eV), and to another sort of outcome in 3. On bare oxides alone, it found a lower one in 4 of 7. Products in which the halogen has also taken the site of one of the surface's O weren't sought, so the series leave out the few that turned up. "}], "members": [{"member": "C", "note": "O* + CF₄ → O–CF₃* + F*. The reacting Si is in a strained three-membered ring, so it's probably more reactive than most of a silica surface. It's on the prepared surface, which can rebuild to a lower form. It's to the lowest product that was found, and not the path's own. Its own record lists a doubt.", "r²SCAN+rVV10": -2.08, "HSE06-D3(BJ)": -1.97, "rev-vdW-DF2": -1.76, "RPBE": -1.15, "ωB97M-V": -2.0}, {"member": "Ge", "note": "O* + GeF₄ → O–GeF₃* + F*. The reacting Si is in a strained three-membered ring, so it's probably more reactive than most of a silica surface. It's on the prepared surface, which can rebuild to a lower form. It's to the product of this one path. Its own record lists a doubt. ", "r²SCAN+rVV10": -2.14, "HSE06-D3(BJ)": -2.08, "rev-vdW-DF2": -1.73, "RPBE": -1.03, "ωB97M-V": -2.06}, {"member": "S", "note": "O* + SF₄ → O–SF₃* + F*. The reacting Si is in a strained three-membered ring, so it's probably more reactive than most of a silica surface. It's on the prepared surface, which can rebuild to a lower form. It's to the product of this one path. Its own record lists a doubt.", "r²SCAN+rVV10": -1.81, "HSE06-D3(BJ)": -1.75, "rev-vdW-DF2": -1.48, "RPBE": -0.72, "ωB97M-V": -1.72}, {"member": "Si", "note": "O* + SiF₄ → O–SiF₃* + F*. The reacting Si is in a strained three-membered ring, so it's probably more reactive than most of a silica surface. It's on the prepared surface, which can rebuild to a lower form. It's to the product of this one path. Its own record lists a doubt. ", "r²SCAN+rVV10": -1.94, "CCSD(T) on a cluster": -1.84, "HSE06-D3(BJ)": -1.9, "rev-vdW-DF2": -1.58, "RPBE": -0.96, "ωB97M-V": -1.85}, {"member": "Ti", "note": "O* + TiF₄ → O–TiF₃* + F*. The reacting Si is in a strained three-membered ring, so it's probably more reactive than most of a silica surface. It's on the prepared surface, which can rebuild to a lower form. Its own record lists a doubt.", "r²SCAN+rVV10": -2.06, "HSE06-D3(BJ)": -2.0, "rev-vdW-DF2": -1.61, "RPBE": -0.85, "ωB97M-V": -1.97}], "agreement": {"margin": 0.03, "all methods but RPBE and CCSD(T) on a cluster": {"on_each_member's_sign": {"agree": 5, "disagree": 0}, "on_each_pair's_order": {"agree": 7, "disagree": 0, "too_close_to_tell": 3}}, "all methods": {"on_each_member's_sign": {"agree": 5, "disagree": 0}, "on_each_pair's_order": {"agree": 7, "disagree": 2, "too_close_to_tell": 1}}, "HSE06-D3(BJ) against r²SCAN+rVV10": {"on_each_member's_sign": {"agree": 5, "disagree": 0}, "on_each_pair's_order": {"agree": 9, "disagree": 0, "too_close_to_tell": 1}, "mean_difference": 0.066, "mean_absolute_difference_as_percent_of_the_mean_size": 3.3, "mean_absolute_difference_in_changes_between_members_as_percent_of_their_mean_size": 17.5}, "rev-vdW-DF2 against r²SCAN+rVV10": {"on_each_member's_sign": {"agree": 5, "disagree": 0}, "on_each_pair's_order": {"agree": 7, "disagree": 0, "too_close_to_tell": 3}, "mean_difference": 0.374, "mean_absolute_difference_as_percent_of_the_mean_size": 18.6, "mean_absolute_difference_in_changes_between_members_as_percent_of_their_mean_size": 42.5}, "ωB97M-V against r²SCAN+rVV10": {"on_each_member's_sign": {"agree": 5, "disagree": 0}, "on_each_pair's_order": {"agree": 9, "disagree": 0, "too_close_to_tell": 1}, "mean_difference": 0.086, "mean_absolute_difference_as_percent_of_the_mean_size": 4.3, "mean_absolute_difference_in_changes_between_members_as_percent_of_their_mean_size": 3.8}, "RPBE against r²SCAN+rVV10": {"on_each_member's_sign": {"agree": 5, "disagree": 0}, "on_each_pair's_order": {"agree": 7, "disagree": 2, "too_close_to_tell": 1}, "mean_difference": 1.06, "mean_absolute_difference_as_percent_of_the_mean_size": 53.0, "mean_absolute_difference_in_changes_between_members_as_percent_of_their_mean_size": 86.2}}}]}